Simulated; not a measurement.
{"property": "migration barrier, by several methods", "host": "Al2O3", "host_structure": "corundum", "defect": "vacancy of O", "charge": 2, "unpaired_electrons": 0, "definition": "One hop of an atom of O into the fully charged vacancy, over the third shortest distance between two sites of that element (in r²SCAN's perfect crystal, 2.73 Å), counted from the lower of its two ends. It had one elastic band, and no other path or form was sought, so it needn't be the barrier to long-range diffusion. That charge needn't be the stable one. This hop runs at 37° to the c axis, which lies along z.", "in_every_method": "The structures are r²SCAN's, in fixed supercells on the host's r²SCAN lattice, and the other methods' values are at those. A method shares the doubts of those that it builds on. There is no zero-point, thermal or spin–orbit term, and the two functionals have no added dispersion term. The supercells have no spin polarisation. A charged cell has a uniform background, and no correction, which would nearly cancel in a barrier.", "check_against_measurements": "The measured barriers were in cubic halides, LiH, MgO and SrTiO₃, and all but one were under 1 eV, so they say little of other oxides, nitrides or higher charges, whose errors may be several times as large.", "methods": [{"method": "r²SCAN", "program": "dft", "how": "Plane-wave PAW DFT at 520 eV, in 270 sites. The structures were relaxed with Γ alone, and the value is from single points with one mean-value k-point.", "known_error": "It missed 18 measured barriers of vacancies in simple salts and oxides by 0.10 eV on average (at worst 0.34 too low).", "barrier_eV": 1.97, "energies_of_the_band's_images_as_relaxed_eV": [0.0, 0.38, 1.34, 1.97, 1.29, 0.31, 0.0]}, {"method": "HSE06", "program": "dft", "how": "r²SCAN's value, plus the change from r²SCAN to HSE06 in self-consistent single points, in 80 sites at 520 eV with 2×2×2 k-points.", "known_error": "It missed 18 measured barriers of vacancies in simple salts and oxides by 0.12 eV on average (at worst 0.38 too low).", "barrier_eV": 1.97}, {"method": "RPA+ on r²SCAN's orbitals", "program": "dft", "how": "r²SCAN's value, plus the change from r²SCAN to exact exchange with random-phase correlation and a local short-range correction, evaluated once on r²SCAN's orbitals. That is for the whole cell of 80 sites at 500 eV, without the cores' correlation, at the one k-point (½, ½, 0).", "known_error": "It missed 18 measured barriers of vacancies in simple salts and oxides by 0.09 eV on average (at worst 0.33 too low). Another k-point moved its change by up to 0.24 eV in a test with a small gap, and by 0.03 or less in four others.", "barrier_eV": 1.92, "each_run_with_its_scf": ["4.9 minutes on 32 vCPUs, with 13 GiB", "5.0 minutes on 32 vCPUs, with 13 GiB"]}, {"method": "RPA+ on HSE06's orbitals", "program": "dft", "how": "HSE06's value, plus the change from HSE06 to exact exchange with random-phase correlation and a local short-range correction, evaluated once on HSE06's orbitals. That is for the whole cell of 80 sites at 500 eV, without the cores' correlation, at the one k-point (½, ½, 0).", "known_error": "It missed 18 measured barriers of vacancies in simple salts and oxides by 0.09 eV on average (at worst 0.34 too low). Other k-points moved its change by up to 0.05 eV in five hops in Si and Ge.", "barrier_eV": 1.93, "each_run_with_its_scf": ["6.9 minutes on 32 vCPUs, with 19 GiB", "6.7 minutes on 32 vCPUs, with 19 GiB"]}, {"method": "CCSD(T) embedded in RPA+", "program": "dft", "how": "The value in RPA+ on HSE06's orbitals, plus the change when coupled cluster with singles, doubles and perturbative triples replaces it for 56 electrons on and around 7 O and 6 Al, in the same cell and at the same k-point. It keeps about 8 to 11 virtual natural orbitals for each occupied one, with an MP2 correction for more. The rest of the crystal stays in RPA+.", "known_error": "It missed 18 measured barriers of vacancies in simple salts and oxides by 0.09 eV on average (at worst 0.34 too low). A larger region or more virtual orbitals moved it by up to 0.03 eV in five simple closed-shell hops.", "barrier_eV": 1.93, "each_run_with_its_scf_and_rpa": ["21.2 minutes on 32 vCPUs, with 36 GiB", "20.7 minutes on 32 vCPUs, with 35 GiB"]}], "warnings_in_those_runs": {"correlation_precision": "With these settings, the correlated method runs partly below double precision."}, "structures": {"about": "r²SCAN's places in the smaller cell, in Å, of the atoms near the change, at the minimum and then at the saddle, where like atoms are paired by nearness. A star marks CCSD(T)'s region.", "unit_cell_ang": [[2.379, 4.121, 0.0], [-2.379, 4.121, 0.0], [0.0, -2.747, 4.332]], "supercell_ang": [[4.759, 8.242, 0.0], [-4.759, 8.242, 0.0], [0.0, -5.495, 8.663]], "atoms": ["O* 0.00 0.00 0.00 → -0.03 -0.80 -0.93", "Al* -1.53 0.23 -1.12 → -1.49 0.16 -1.24", "Al* 0.97 1.39 -0.78 → 1.08 1.51 -0.96", "Al* 0.96 -1.36 0.88 → 0.95 -1.48 0.77", "Al* -1.42 0.01 1.45 → -1.60 -0.02 1.52", "Al* 1.21 -1.35 -3.11 → 1.11 -1.28 -2.88", "Al* -1.50 -2.85 -0.66 → -1.44 -2.75 -0.63", "O* 0.19 -2.79 -0.02 → 0.21 -3.00 0.10", "O* -2.12 -1.24 0.00 → -2.21 -1.24 0.13", "O* 1.68 0.10 -2.12 → 1.82 0.25 -2.19", "O* -0.51 1.37 -2.10 → -0.47 1.44 -2.11", "O* -2.22 1.32 0.12 → -2.09 1.23 0.09", "O* -0.50 -1.37 2.21 → -0.52 -1.36 2.12", "O -0.68 1.50 2.21 → -0.70 1.44 2.18", "O 1.68 -0.11 2.21 → 1.61 -0.10 2.11", "O 2.61 -1.25 0.05 → 2.61 -1.26 0.02", "O 0.21 2.86 0.05 → 0.25 2.82 0.04", "O 2.60 1.26 0.06 → 2.59 1.27 0.04", "O 1.89 -2.71 -2.13 → 1.89 -2.72 -2.08", "Al -1.43 2.79 0.90 → -1.39 2.75 0.90"]}, "run_times": ["r²SCAN relaxation of the crystal, in the DFT code (10 atoms): 11 s on 16 vCPUs (AMD EPYC).", "r²SCAN relaxation, in the DFT code, 4 runs (79 to 269 atoms): 9 to 30 s each on 16 vCPUs (AMD EPYC).", "r²SCAN elastic band, in the DFT code, 2 runs (79 to 269 atoms): 22 to 79 s each on 32 vCPUs (AMD EPYC).", "r²SCAN single point, in the DFT code, 4 runs (79 to 269 atoms): 9 to 29 s each on 16 vCPUs (AMD EPYC).", "HSE06 single point, in the DFT code, 2 runs (79 atoms): 32 to 34 s each on 16 vCPUs (AMD EPYC).", "RPA+ single point on r²SCAN's orbitals, in the DFT code, 2 runs (79 atoms): 297 to 302 s each on 32 vCPUs (AMD EPYC).", "RPA+ single point on HSE06's orbitals, in the DFT code, 2 runs (79 atoms): 405 to 417 s each on 32 vCPUs (AMD EPYC).", "CCSD(T) within RPA+ single point on HSE06's orbitals, in the DFT code, 2 runs (79 atoms): 1,244 to 1,274 s each on 32 vCPUs (AMD EPYC)."]}